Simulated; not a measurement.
{"series": "Pairs of Si on a site of La with a defect on a site of O in hexagonal La2O3, at the charge 0", "what_changes": "the partner", "about": "These values are gathered from the members' own records, and the series may have further members that aren't given here. A pair of members is compared in the methods that have both. The methods disagree on it if two put it in opposite orders, each by more than any stated margin, and it's otherwise too close to tell if one is within that margin. Signs are counted likewise. A percentage is null where the mean size is within the margin. Agreement between methods doesn't show that they're right.", "quantities": [{"quantity": "the relaxation volume, in Å³", "methods_and_checks": ["Plane-wave PAW DFT, from supercells' stresses, with each method on its own lattice. Against measurements, and as a share of their mean size, HSE06 missed the volumes of 12 dopants in Si, Ge, GaAs and diamond by 20% on average, the pressure shifts of 16 levels in Si, Ge, GaAs and InP by 19%, and the traceless dipoles of 6 defects in Si and diamond by 26%, with every clear sign right. Most of those levels' shifts are largely the band's own. No other host was checked, and so no oxide or nitride."], "members": [{"member": "F on a site of O", "HSE06": 4.7, "DD-r²SCAN": 3.3, "r²SCAN": 3.2}, {"member": "N on a site of O", "HSE06": -1.5, "DD-r²SCAN": -3.1, "r²SCAN": -3.1}], "agreement": {"margin": 0.7, "all methods": {"on_each_member's_sign": {"agree": 2, "disagree": 0}, "on_each_pair's_order": {"agree": 1, "disagree": 0}}, "DD-r²SCAN against HSE06": {"on_each_member's_sign": {"agree": 2, "disagree": 0}, "on_each_pair's_order": {"agree": 1, "disagree": 0}, "mean_difference": -1.5, "mean_absolute_difference_as_percent_of_the_mean_size": 48.4, "mean_absolute_difference_in_changes_between_members_as_percent_of_their_mean_size": 3.2}, "r²SCAN against HSE06": {"on_each_member's_sign": {"agree": 2, "disagree": 0}, "on_each_pair's_order": {"agree": 1, "disagree": 0}, "mean_difference": -1.55, "mean_absolute_difference_as_percent_of_the_mean_size": 50.0, "mean_absolute_difference_in_changes_between_members_as_percent_of_their_mean_size": 1.6}}}]}